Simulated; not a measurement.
{"formula": "LiCa3P2H", "space_group": "Pnma", "property": "effective masses", "method": {"name": "r²SCAN without spin–orbit coupling or phonons, as the bare bands' conductivity masses, averaged over each edge's carriers at 300 K", "program": "The DFT code and BoltzTraP2 26.3.1", "known_error": "In our tests against HSE06 with spin–orbit coupling, r²SCAN's mean masses were 8% off for the electrons of 12 semiconductors and 13% off for the holes of nine, which were mostly too light."}, "notes": ["A carrier's mass is the harmonic mean over directions.", "The distance to the next band is the least at one k-point, among the states within 0.1 eV of the edge.", "Coordinates of k are in the reciprocal axes of the conventional cell.", "The remaining notes are on the crystal's structure and ground state.", "The gap in r²SCAN is typically 20 to 30% too narrow, by our tests."], "values": {"electron_mass_mₑ": 1.2, "electron_masses_by_direction_mₑ": {"along a": 0.76, "along b": 1.0, "along c": 6.1}, "electron_density_of_states_mass_mₑ": 3.2, "effective_density_of_conduction_states_at_300_K_per_cm3": 1.4e+20, "conduction_bottom_at": "near k = (0, 0.44, 0)", "distance_to_the_next_conduction_band_eV": 0.0, "hole_mass_mₑ": 0.83, "hole_masses_by_direction_mₑ": {"along b": 0.3, "along a": 7.8, "along c": 8.9}, "hole_density_of_states_mass_mₑ": 2.2, "effective_density_of_valence_states_at_300_K_per_cm3": 8.2e+19, "valence_top_at": "Γ", "distance_to_the_next_valence_band_eV": 0.0}, "structure": {"cell": {"a": 11.145, "b": 4.163, "c": 11.678}, "sites": [["Li", "4c", 0.1325, 0.25, 0.1401], ["Ca", "4c", 0.0611, 0.25, 0.3792], ["Ca", "4c", 0.206, 0.25, 0.7015], ["Ca", "4c", 0.3666, 0.25, 0.4395], ["P", "4c", 0.3159, 0.25, 0.0151], ["P", "4c", 0.4794, 0.25, 0.675], ["H", "4c", 0.2396, 0.25, 0.2793]], "relaxed_in": "r²SCAN", "starting_structure": "a guess, made by putting other elements into another crystal's structure, and relaxing or resizing it with learned potentials"}, "ground_state": {"method": "r²SCAN", "program": "dft", "energy_above_hull_meV_per_atom": 0, "magnetic_order": "none"}, "run_times": {"this_property": ["r²SCAN single point with band energies, 6 runs (28 atoms, 20 k-points): from 6 s (bands at 28 k-points) to 67 s (bands at 320 k-points) on 16 vCPUs, summing to 2.7 min.", "r²SCAN single point with band energies (28 atoms, 20 k-points, bands at 1 k-point): 16 s on 4 vCPUs (Intel Xeon).", "BoltzTraP2, band interpolation and Boltzmann transport (28 atoms, 11 bands, 644 irreducible k-points): 9 s on 4 vCPUs (Intel Xeon).", "Together these used 45 vCPU-minutes."]}}